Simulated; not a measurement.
{"formula": "YMgGe", "space_group": "I4/mmm", "property": "plasma frequency and Fermi velocity", "method": {"name": "r²SCAN", "program": "The DFT code and BoltzTraP2 26.3.1", "known_error": "In our tests on 28 metals, its plasma frequencies missed the measured ones by 13% in the median and were mostly too high, most of all in the magnets Fe and FeSn, at 1.7 and 2.6 times the measured."}, "notes": ["BoltzTraP2 interpolated the bands from 918 irreducible k-points. The sums over the Fermi surface are at 300 K, without spin–orbit coupling. The plasma frequency is Drude's, unscreened. All electrons are taken to have one mean free path λ, which isn't calculated. Correlations that make electrons heavier are left out."], "values": {"plasma_frequency_eV": 2.98, "rms_fermi_velocity_1e5_m_per_s": 4.63, "resistivity_times_mean_free_path_1e-16_ohm_m2": 27.1, "lowest_plasma_frequency_eV": 2.09, "highest_plasma_frequency_eV": 3.33, "resistivity_times_mean_free_path_along_best_axis_1e-16_ohm_m2": 22.1, "resistivity_times_mean_free_path_along_worst_axis_1e-16_ohm_m2": 49.5}, "structure": {"cell": {"a": 4.181, "c": 15.26}, "sites": [["Y", "4e", 0, 0, 0.1696], ["Mg", "4c", 0, 0.5, 0], ["Ge", "4e", 0, 0, 0.3652]], "relaxed_in": "r²SCAN", "starting_structure": "a guess, made by putting other elements into another crystal's structure, and relaxing or resizing it with learned potentials"}, "ground_state": {"method": "r²SCAN", "program": "dft", "energy_above_hull_meV_per_atom": 0, "magnetic_order": "none"}, "notes_on_the_results": {"notes": ["The plasma frequency is 3.33 eV in the ab plane and 2.09 along c, with a root mean square of 2.98. On their own k-mesh, these sums have 0.35 states per eV and atom at the Fermi level.", "The resistivity times λ is 22.1 × 10⁻¹⁶ Ω m² in the ab plane and 49.5 along c, with a harmonic mean of 27.1."]}, "run_times": {"this_property": ["r²SCAN single point with band energies, 2 runs (6 atoms, 400 k-points): 13 s (bands at 60 k-points) and 18 s (bands at 161 k-points) on 4 vCPUs (AMD EPYC).", "r²SCAN single point with band energies, 5 runs (6 atoms, 400 k-points): from 8 s (bands at 320 k-points) to 13 s (bands at 918 k-points) on 16 vCPUs (AMD EPYC), summing to 51 s.", "BoltzTraP2, band interpolation and Boltzmann transport, 4 runs (6 atoms, 5 bands): from 3 s (60 irreducible k-points) to 7 s (918 irreducible k-points) on 4 vCPUs (Intel Xeon), summing to 18 s.", "Together these used 17 vCPU-minutes."]}}